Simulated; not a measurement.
{"formula": "FrKS", "space_group": "P4/nmm", "property": "Bader charges", "method": {"name": "r²SCAN+rVV10, with Bader's analysis of the density", "program": "our DFT code", "known_error": "In our tests on over 100 crystals, our DFT code's and VASP's mean charges of an element differed by 0.01 e in the median, and by about 0.3 e at most, in perchlorates, where our DFT code's match a calculation with all the electrons."}, "notes": ["A Bader charge is not an oxidation state: in a salt it's usually smaller, and in an alloy it also counts how the atoms share the space.", "Our own script averages the atoms' charges, and gives any maximum of the density on a bond between two like atoms of a non-metal or metalloid to those atoms.", "The values leave out spin–orbit coupling.", "The remaining notes are on the crystal's structure and ground state.", "Nearly all the compounds of Fr from which the hull is built are copies of like elements' compounds, so a missing competing phase is likelier than usual.", "The gap in r²SCAN+rVV10 is typically 20 to 30% too narrow, by our tests."], "values": {"mean_charges_e": {"Fr": 0.75, "K": 0.76, "S": -1.51}, "mean_basin_volumes_Å3": {"Fr": 45.0, "K": 21.1, "S": 41.8}}, "structure": {"origin_choice": 2, "cell": {"a": 5.11, "c": 8.271}, "sites": [["Fr", "2c", 0.25, 0.25, 0.3606], ["K", "2a", 0.75, 0.25, 0], ["S", "2c", 0.25, 0.25, 0.7806]], "relaxed_in": "r²SCAN+rVV10", "starting_structure": "a guess, made by putting other elements into another crystal's structure, with its cell estimated from like compounds, by learned potentials and a fit to DFT's volumes"}, "ground_state": {"method": "r²SCAN+rVV10", "program": "our DFT code", "energy_above_hull_meV_per_atom": 13, "magnetic_order": "none"}, "notes_on_the_results": {"notes": ["The remaining notes are on the crystal's structure and ground state.", "The crystal lies 13 meV per atom above another structure of this formula, one built by analogy in space group Pnma."]}, "run_times": {"this_property": ["Our DFT code, r²SCAN+rVV10 single point with Bader charges (6 atoms, 192 k-points): 24 s on 4 vCPUs (Intel Xeon)."]}}